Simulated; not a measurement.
{"material": "P6₃/mmc Ti₃SiC₂(0001) on P-3m1 La₂O₃(0001)", "family": "metals on semiconductors and insulators", "design": {"substrate": "La2O3", "film": "Ti3SiC2", "fit": 1}, "method": "One abrupt interface between two stoichiometric slabs in vacuum, at 0 K, with the film strained to the substrate. Indices are on the axes of each space group's standard setting. Each crystal was relaxed beforehand in r²SCAN+rVV10 in VASP. The learned potential PET-MAD ranked its faces and endings, and with D3 chose the arrangement, and but for magnetic metals and some other magnets set the film's thinning and inner displacements and each slab's far face, which DFT holds as they are. r²SCAN+rVV10 in our DFT code (PAW, 480 eV, dipole correction) relaxed up to 6 Å on each side of the interface, and the same atoms of each slab alone, for up to three pairs of endings. The values are those of the pair with the highest work of separation less the cost of its two cuts, which is the potential's less what the bare slabs gain in DFT. Band edges are those of the unstrained bulk crystals in HSE06, plus any spin–orbit shift from r²SCAN in VASP, lined up by the atoms' potentials in each slab's middle, and followed to the interface along any field there.", "check_against_measurements": {"summary": "The barriers were compared with published measurements on 249 pairs, whatever face was measured and with a pair's two barriers related by its measured gap, and were 0.45 eV off for electrons and 0.53 for holes (root mean square), with the largest misses on wide gaps. Their differences between two substrates under one metal beat predicting none, though for electrons only narrowly without the gaps of over 5 eV, but those between two metals on one substrate didn't: they were 0.44 eV off against 0.38, though 70% of those measured at 0.2 eV or more had the right sign. The works were compared with those of 62 pairs, mostly from liquid drops on ceramics or glass and then raised by 28% (the median by which the solid metals' calculated surface energies exceed their liquids' measured surface tensions), and were 0.76 J/m² too high on average, most of all on nitrides, SiC and diamond, and their differences were worse than predicting none (1.04 against 0.54 J/m²). The dipole is unchecked. Where two metals' barriers were calculated to differ by 0.65 eV or more, the measured difference was typically a third of that, so a ranking of metals is the calculation's, and may not hold in real contacts. The 25 electron barriers that were calculated at 0.6 eV or less, with 1.5 eV or more for holes, were 0.5 eV too low on average. About a fifth of the library was added after this comparison: most of its magnets, ordered alloys and semimetals, every crystal of over 24 atoms, and those with Pr, Nd or a noble gas. Eleven electron barriers with those metals, seven of them Cr's, were then 0.77 eV off, or 0.43 without Cr on BN, which was 2.2 eV too low. Three more were stopped unfinished.", "properties": {"electron barrier": {"bar": "missed, with an error in a change of substrate of 0.63 eV, against a bar of 0.40 and 1.31 for predicting no change", "least_change_taken_as_resolved": "0.65 eV"}, "hole barrier": {"bar": "missed, with an error in a change of substrate of 0.80 eV, against a bar of 0.40 and 1.71 for predicting no change", "least_change_taken_as_resolved": "0.8 eV"}}, "failed": {"a barrier's change between two metals on one substrate": "an error of 0.44 eV, against a bar of 0.40 and 0.38 for predicting no change", "work of separation": "an error in a change of 1.04 J/m², against a bar of 0.45 and 0.54 for predicting no change"}}, "known_limit": "Against measurements of liquid metals on crystals with a gap, this method's works of separation did worse than predicting no change. They are those of ideal, clean faces, and can be many times the measured ones, above all on diamond, SiC and nitrides.", "warnings": ["Nothing tests how far the two crystals would react in time, or whether this interface could be grown. Other faces, endings or oxygen contents can give very different values."], "substrate": {"formula": "La2O3", "space_group": "P-3m1", "lattice_lengths_A": [3.924, 3.924, 6.077], "face": "(0001)", "cells_in_the_ending": 1, "outer_planes_before_relaxing": "O, La at 0.7 Å, O at 2.1 Å", "on_the_relaxed_bare_face": "each element's outermost atom lies at a depth of 0.0 Å for O and 0.6 Å for La", "hse06_gap_eV": 5.27, "r2scan_rvv10_gap_without_spin_orbit_coupling_eV": 4.18, "spin_orbit_coupling_included": true, "bare_ionisation_energy_eV": 6.37, "bare_electron_affinity_eV": 1.09}, "film": {"formula": "Ti3SiC2", "space_group": "P6_3/mmc", "lattice_lengths_A": [3.066, 3.066, 17.651], "face": "(0001)", "cells_in_the_ending": 1, "outer_planes_before_relaxing": "Ti, C at 1.1 Å, Ti at 2.4 Å", "on_the_relaxed_bare_face": "each element's outermost atom lies at a depth of 0.0 Å for Ti, 1.1 Å for C and 6.9 Å for Si", "note": "The lattice lengths are the unstrained crystal's, and the bare levels the strained film's.", "bare_work_function_eV": 4.86}, "fit": "7 cells of Ti₃SiC₂(0001) on 4 of La₂O₃(0001), with [1-540] along [11-20], in 53.3 Å² and 144 atoms; the film is strained by −3.3% and −3.3% in the plane and +2.1% along its normal", "values": {"electron_barrier_eV": 0.74, "hole_barrier_eV": 4.54, "work_of_separation_J_per_m2": 2.27, "shortest_distance_across_A": 2.08, "interface_dipole_eV": 3.03}, "standard_errors": {}, "definitions": {"electron_barrier_eV": "The substrate's conduction edge less the Fermi level.", "hole_barrier_eV": "The Fermi level less the substrate's valence edge.", "work_of_separation_J_per_m2": "The energy to part the interface into two relaxed slabs, with the film still strained.", "shortest_distance_across_A": "The shortest distance between an atom of the substrate and one of the film.", "interface_dipole_eV": "How far joining raises the film's levels against the substrate's, from where a common vacuum level puts them."}, "search": ["the learned potential PET-MAD, with D3's dispersion, relaxed 32 placings of 2 pairs of endings, and has a work of separation of 2.75 J/m² for this one", "La₂O₃ ends, before relaxing and in one cell of its face, in O, La at 0.7 Å, O at 2.1 Å", "Ti₃SiC₂ ends, before relaxing and in one cell of its face, in Ti, C at 1.1 Å, Ti at 2.4 Å"], "other_endings": ["in the same DFT with Ti₃SiC₂ ending in Si, Ti at 2.0 Å, which ranks 0.39 J/m² behind: electron barrier 2.44 eV, hole barrier 2.84 eV, dipole +1.71 eV and work of separation 1.77 J/m², with a bare work function of 5.24 eV for Ti₃SiC₂ and Si–O nearest across (its joined cell's furthest atom, of O, moved 1.09 Å)"], "bonding": "shortest distance across 2.08 Å (Ti–O, the film's atom first); contacts within 1.17 times their covalent radii and 0.7 Å of both atoms' shortest: Ti–O 18.7 per nm² at 2.08–2.34 Å", "structure": {"cell_A": [[7.848, 0.0, 0.0], [-3.924, 6.797, 0.0], [0.0, 0.0, 48.0]], "symbols": "O La O La O O La O La O O La O La O O La O La O O La O La O O La O La O O La O La O O La O La O O La O La O O La O La O O La O La O O La O La O Si Ti C Ti C Ti Si Ti C Ti C Ti Si Ti C Ti C Ti Si Ti C Ti C Ti Si Ti C Ti C Ti Si Ti C Ti C Ti Si Ti C Ti C Ti Si Ti C Ti C Ti Si Ti C Ti C Ti Si Ti C Ti C Ti Si Ti C Ti C Ti Si Ti C Ti C Ti Si Ti C Ti C Ti Si Ti C Ti C Ti", "substrate_atoms": 60, "positions_from_the_learned_potential_A": [[-0.0, 2.26, 6.68], [1.96, 1.13, 7.31], [0.0, 0.01, 8.84], [-0.0, 2.26, 10.33], [1.96, 1.13, 11.01], [-0.0, 2.27, 12.77], [1.96, 1.13, 13.43], [0.0, 0.0, 14.92], [-0.0, 2.27, 16.41], [1.96, 1.13, 17.07], [0.0, 2.26, 18.9], [1.97, 1.14, 19.46], [3.91, 6.74, 21.16], [-0.02, 2.23, 22.48], [1.44, 0.58, 23.91], [-1.96, 5.66, 6.68], [-0.0, 4.53, 7.31], [-1.96, 3.4, 8.84], [-1.96, 5.66, 10.33], [0.0, 4.53, 11.01], [-1.96, 5.66, 12.77], [-0.0, 4.53, 13.43], [-1.96, 3.4, 14.92], [-1.96, 5.66, 16.41], [-0.0, 4.53, 17.07], [-1.96, 5.66, 18.94], [0.01, 4.52, 19.46], [-1.91, 3.41, 21.16], [-1.97, 5.65, 22.31], [-0.2, 5.23, 23.91], [3.92, 2.26, 6.68], [5.88, 1.13, 7.31], [3.93, 0.01, 8.84], [3.92, 2.26, 10.33], [5.89, 1.13, 11.01], [3.92, 2.27, 12.77], [5.89, 1.13, 13.43], [3.92, -0.0, 14.92], [3.92, 2.27, 16.41], [5.89, 1.13, 17.07], [3.93, 2.27, 18.91], [5.89, 1.13, 19.49], [3.88, 0.03, 21.16], [3.96, 2.26, 22.47], [5.89, 1.12, 23.17], [1.96, 5.66, 6.68], [3.92, 4.53, 7.31], [1.96, 3.4, 8.84], [1.96, 5.66, 10.33], [3.93, 4.53, 11.01], [1.96, 5.66, 12.77], [3.92, 4.53, 13.43], [1.96, 3.4, 14.92], [1.96, 5.66, 16.41], [3.92, 4.53, 17.07], [1.96, 5.66, 18.9], [3.91, 4.53, 19.46], [1.96, 3.39, 21.24], [1.94, 5.69, 22.47], [4.65, 4.33, 23.91], [1.96, 3.39, 41.32], [0.84, 2.09, 39.2], [0.28, 3.71, 38.04], [1.96, 3.39, 36.74], [0.84, 2.09, 35.44], [0.28, 3.71, 34.3], [1.97, 3.39, 32.24], [0.28, 3.71, 30.17], [0.84, 2.09, 29.05], [1.96, 3.39, 27.75], [0.26, 3.68, 26.46], [0.94, 2.01, 25.35], [-0.28, 5.33, 41.32], [-1.4, 4.03, 39.2], [-1.96, 5.65, 38.04], [-0.28, 5.33, 36.74], [-1.4, 4.03, 35.44], [-1.96, 5.65, 34.3], [-0.28, 5.33, 32.24], [-1.96, 5.65, 30.17], [-1.4, 4.03, 29.04], [-0.29, 5.33, 27.75], [-1.96, 5.65, 26.41], [-1.41, 4.06, 25.26], [-0.84, 2.42, 41.32], [5.89, 1.12, 39.2], [5.33, 2.74, 38.04], [-0.84, 2.42, 36.74], [5.89, 1.12, 35.44], [5.33, 2.74, 34.3], [-0.84, 2.41, 32.24], [5.33, 2.74, 30.17], [5.89, 1.12, 29.04], [-0.84, 2.41, 27.72], [5.33, 2.74, 26.41], [5.89, 1.12, 25.21], [1.4, 0.48, 41.32], [4.21, 5.97, 39.2], [-0.28, 0.8, 38.04], [1.4, 0.47, 36.74], [4.21, 5.97, 35.44], [-0.28, 0.8, 34.3], [1.41, 0.47, 32.24], [-0.28, 0.8, 30.17], [4.2, 5.97, 29.05], [1.4, 0.47, 27.75], [-0.28, 0.79, 26.41], [4.23, 5.97, 25.26], [4.77, 4.36, 41.32], [3.65, 3.06, 39.2], [3.08, 4.68, 38.04], [4.77, 4.36, 36.74], [3.65, 3.06, 35.44], [3.09, 4.68, 34.3], [4.77, 4.36, 32.24], [3.08, 4.68, 30.17], [3.65, 3.06, 29.05], [4.77, 4.36, 27.75], [3.07, 4.71, 26.46], [3.67, 3.19, 25.35], [4.21, 1.45, 41.32], [3.08, 0.15, 39.2], [2.52, 1.77, 38.04], [4.21, 1.44, 36.74], [3.09, 0.15, 35.44], [2.53, 1.77, 34.3], [4.21, 1.44, 32.24], [2.52, 1.77, 30.17], [3.08, 0.15, 29.05], [4.21, 1.44, 27.72], [2.56, 1.76, 26.46], [3.06, 0.13, 25.26], [2.52, 6.31, 41.32], [1.4, 5.0, 39.2], [0.84, 6.62, 38.04], [2.52, 6.3, 36.74], [1.4, 5.0, 35.44], [0.84, 6.62, 34.3], [2.53, 6.3, 32.24], [0.84, 6.62, 30.17], [1.4, 5.0, 29.05], [2.52, 6.3, 27.72], [0.84, 6.63, 26.41], [1.28, 4.96, 25.35]], "relaxed_positions_A": [[-0.0, 2.26, 6.68], [1.96, 1.13, 7.31], [0.0, 0.01, 8.84], [-0.0, 2.26, 10.33], [1.96, 1.13, 11.01], [0.0, 2.27, 12.77], [1.96, 1.13, 13.43], [0.0, 0.0, 14.92], [0.0, 2.27, 16.41], [1.96, 1.13, 17.07], [-0.01, 2.26, 18.84], [1.96, 1.15, 19.51], [3.94, 6.71, 21.1], [-0.01, 2.25, 22.48], [1.46, 0.63, 23.94], [-1.96, 5.66, 6.68], [-0.0, 4.53, 7.31], [-1.96, 3.4, 8.84], [-1.96, 5.66, 10.33], [0.0, 4.53, 11.01], [-1.96, 5.66, 12.77], [0.0, 4.53, 13.43], [-1.96, 3.4, 14.92], [-1.96, 5.66, 16.41], [0.0, 4.53, 17.07], [-1.96, 5.66, 18.88], [0.01, 4.52, 19.51], [-1.9, 3.45, 21.1], [-1.96, 5.66, 22.38], [-0.18, 5.2, 23.94], [3.92, 2.26, 6.68], [5.88, 1.13, 7.31], [3.93, 0.01, 8.84], [3.92, 2.26, 10.33], [5.89, 1.13, 11.01], [3.92, 2.27, 12.77], [5.89, 1.13, 13.43], [3.92, 0.0, 14.92], [3.92, 2.27, 16.41], [5.89, 1.13, 17.07], [3.94, 2.26, 18.84], [5.89, 1.13, 19.53], [3.84, 0.03, 21.1], [3.94, 2.26, 22.47], [5.89, 1.13, 23.1], [1.96, 5.66, 6.68], [3.92, 4.53, 7.31], [1.96, 3.4, 8.84], [1.96, 5.66, 10.33], [3.93, 4.53, 11.01], [1.96, 5.66, 12.77], [3.92, 4.53, 13.43], [1.96, 3.4, 14.92], [1.96, 5.66, 16.41], [3.92, 4.53, 17.07], [1.96, 5.68, 18.84], [3.91, 4.53, 19.51], [1.96, 3.4, 21.06], [1.95, 5.67, 22.47], [4.6, 4.34, 23.94], [1.96, 3.4, 41.34], [0.84, 2.09, 39.21], [0.28, 3.71, 38.06], [1.96, 3.39, 36.76], [0.84, 2.09, 35.46], [0.28, 3.71, 34.31], [1.97, 3.39, 32.25], [0.28, 3.71, 30.19], [0.84, 2.09, 29.06], [1.96, 3.39, 27.78], [0.27, 3.7, 26.48], [0.91, 2.02, 25.39], [-0.28, 5.34, 41.34], [-1.4, 4.04, 39.21], [-1.96, 5.65, 38.06], [-0.28, 5.33, 36.76], [-1.4, 4.04, 35.46], [-1.96, 5.66, 34.31], [-0.28, 5.33, 32.25], [-1.96, 5.66, 30.19], [-1.4, 4.03, 29.05], [-0.29, 5.33, 27.78], [-1.96, 5.66, 26.43], [-1.39, 4.05, 25.32], [-0.84, 2.43, 41.34], [5.89, 1.12, 39.21], [5.33, 2.74, 38.06], [-0.84, 2.42, 36.76], [5.89, 1.12, 35.46], [5.33, 2.74, 34.31], [-0.84, 2.42, 32.25], [5.33, 2.74, 30.19], [5.89, 1.12, 29.05], [-0.85, 2.41, 27.75], [5.34, 2.73, 26.43], [5.89, 1.12, 25.21], [1.4, 0.48, 41.34], [4.2, 5.98, 39.21], [-0.28, 0.8, 38.06], [1.4, 0.48, 36.76], [4.21, 5.98, 35.46], [-0.28, 0.8, 34.31], [1.4, 0.48, 32.25], [-0.28, 0.8, 30.19], [4.2, 5.98, 29.05], [1.4, 0.47, 27.78], [-0.3, 0.8, 26.43], [4.21, 5.96, 25.32], [4.77, 4.37, 41.34], [3.64, 3.07, 39.21], [3.08, 4.68, 38.06], [4.77, 4.36, 36.76], [3.65, 3.07, 35.46], [3.09, 4.68, 34.31], [4.77, 4.36, 32.25], [3.08, 4.68, 30.19], [3.65, 3.07, 29.05], [4.77, 4.37, 27.78], [3.07, 4.7, 26.48], [3.68, 3.16, 25.39], [4.2, 1.45, 41.34], [3.08, 0.15, 39.21], [2.52, 1.77, 38.06], [4.2, 1.45, 36.76], [3.08, 0.15, 35.46], [2.52, 1.77, 34.31], [4.21, 1.45, 32.25], [2.52, 1.77, 30.19], [3.09, 0.15, 29.05], [4.22, 1.45, 27.75], [2.54, 1.77, 26.48], [3.07, 0.16, 25.32], [2.52, 6.31, 41.34], [1.4, 5.01, 39.21], [0.84, 6.62, 38.06], [2.52, 6.3, 36.76], [1.4, 5.01, 35.46], [0.84, 6.63, 34.31], [2.53, 6.3, 32.25], [0.84, 6.63, 30.19], [1.4, 5.01, 29.05], [2.52, 6.31, 27.75], [0.85, 6.64, 26.43], [1.3, 4.99, 25.39]], "largest_force_eV_per_A": 0.066}, "run_times": ["structure search with the learned potential PET-MAD and D3 (144 atoms): 246 s on 16 vCPUs (AMD EPYC).", "r²SCAN+rVV10 potentials and edges of a bulk crystal in our DFT code (5 atoms): 6 s on 16 vCPUs (AMD EPYC).", "HSE06 band edges of a bulk crystal in our DFT code (5 atoms): 7 s on 16 vCPUs (AMD EPYC).", "r²SCAN+rVV10 relaxation of a slab in our DFT code, 5 runs (60 to 144 atoms): 39 to 1,179 s each on 16 vCPUs (AMD EPYC, Intel Xeon).", "r²SCAN+rVV10 single point of a slab in our DFT code, 2 runs (144 atoms): 252 to 314 s each on 60 vCPUs (Intel Xeon).", "r²SCAN+rVV10 single point of a slab in our DFT code, 3 runs (60 to 84 atoms): 40 to 202 s each on 16 vCPUs (AMD EPYC, Intel Xeon)."]}